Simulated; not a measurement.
{"material": "Fd-3m LiZn(100) on Pbca PdSe₂(001)", "family": "metals on semiconductors and insulators", "design": {"substrate": "PdSe2", "film": "LiZn", "fit": 1}, "method": "One abrupt interface between two stoichiometric slabs in vacuum, at 0 K, with the film strained to the substrate. Indices are on the axes of each space group's standard setting. Each crystal was relaxed beforehand in r²SCAN+rVV10 in VASP. The learned potential PET-MAD ranked its faces and endings, and with D3 chose the arrangement, and but for magnetic metals and some other magnets set the film's thinning and inner displacements and each slab's far face, which DFT holds as they are. r²SCAN+rVV10 in our DFT code (PAW, 480 eV, dipole correction) relaxed up to 6 Å on each side of the interface, and the same atoms of each slab alone, for up to three pairs of endings. The values are those of the pair with the highest work of separation less the cost of its two cuts, which is the potential's less what the bare slabs gain in DFT. Band edges are those of the unstrained bulk crystals in HSE06, plus any spin–orbit shift, lined up by the atoms' potentials in each slab's middle, and followed to the interface along any field there. The spin–orbit shifts of PdSe₂ are HSE06's own, on that build. They're how far the whole zone's edges move, against the mean potential, when the coupling is turned on.", "check_against_measurements": {"summary": "The barriers were compared with published measurements on 249 pairs, whatever face was measured and with a pair's two barriers related by its measured gap, and were 0.45 eV off for electrons and 0.53 for holes (root mean square), with the largest misses on wide gaps. Their differences between two substrates under one metal beat predicting none, though for electrons only narrowly without the gaps of over 5 eV, but those between two metals on one substrate didn't: they were 0.44 eV off against 0.38, though 70% of those measured at 0.2 eV or more had the right sign. The works were compared with those of 62 pairs, mostly from liquid drops on ceramics or glass and then raised by 28% (the median by which the solid metals' calculated surface energies exceed their liquids' measured surface tensions), and were 0.76 J/m² too high on average, most of all on nitrides, SiC and diamond, and their differences were worse than predicting none (1.04 against 0.54 J/m²). The dipole is unchecked. Where two metals' barriers were calculated to differ by 0.65 eV or more, the measured difference was typically a third of that, so a ranking of metals is the calculation's, and may not hold in real contacts. The 25 electron barriers that were calculated at 0.6 eV or less, with 1.5 eV or more for holes, were 0.5 eV too low on average. About a fifth of the library was added after this comparison: most of its magnets, ordered alloys and semimetals, every crystal of over 24 atoms, and those with Pr, Nd or a noble gas. Eleven electron barriers with those metals, seven of them Cr's, were then 0.77 eV off, or 0.43 without Cr on BN, which was 2.2 eV too low. Three more were stopped unfinished.", "properties": {"electron barrier": {"bar": "missed, with an error in a change of substrate of 0.63 eV, against a bar of 0.40 and 1.31 for predicting no change", "least_change_taken_as_resolved": "0.65 eV"}, "hole barrier": {"bar": "missed, with an error in a change of substrate of 0.80 eV, against a bar of 0.40 and 1.71 for predicting no change", "least_change_taken_as_resolved": "0.8 eV"}}, "failed": {"a barrier's change between two metals on one substrate": "an error of 0.44 eV, against a bar of 0.40 and 0.38 for predicting no change", "work of separation": "an error in a change of 1.04 J/m², against a bar of 0.45 and 0.54 for predicting no change"}}, "known_limit": "Against measurements of liquid metals on crystals with a gap, this method's works of separation did worse than predicting no change. They are those of ideal, clean faces, and can be many times the measured ones, above all on diamond, SiC and nitrides.", "warnings": ["Nothing tests how far the two crystals would react in time, or whether this interface could be grown. Other faces, endings or oxygen contents can give very different values."], "caution": "Some of these results are doubtful; see the notes after them.", "substrate": {"formula": "PdSe2", "space_group": "Pbca", "lattice_lengths_A": [5.777, 5.901, 7.745], "face": "(001)", "cells_in_the_ending": 1, "outer_planes_before_relaxing": "Se₂, Pd₂ at 0.7 Å, Se₂ at 1.4 Å", "on_the_relaxed_bare_face": "each element's outermost atom lies at a depth of 0.0 Å for Se and 0.8 Å for Pd", "hse06_gap_eV": 0.6, "r2scan_rvv10_gap_without_spin_orbit_coupling_eV": 0.07, "spin_orbit_coupling_included": true, "bare_ionisation_energy_eV": 5.09, "bare_electron_affinity_eV": 4.49}, "film": {"formula": "LiZn", "space_group": "Fd-3m", "lattice_lengths_A": [6.076, 6.076, 6.076], "face": "(100)", "cells_in_the_ending": 1, "outer_planes_before_relaxing": "LiZn, LiZn at 1.5 Å", "on_the_relaxed_bare_face": "each element's outermost atom lies at a depth of 0.0 Å for Li and 0.5 Å for Zn", "note": "The lattice lengths are the unstrained crystal's, and the bare levels the strained film's.", "bare_work_function_eV": 3.35}, "fit": "2 cells of LiZn(100) on 1 of PdSe₂(001), with [010] along [100], in 34.1 Å² and 68 atoms; the film is strained by −2.9% and −4.9% in the plane and +6.5% along its normal", "values": {"electron_barrier_eV": 0.41, "hole_barrier_eV": 0.19, "work_of_separation_J_per_m2": 1.42, "shortest_distance_across_A": 2.38, "interface_dipole_eV": -1.55}, "standard_errors": {"electron_barrier_eV": 0.2, "hole_barrier_eV": 0.2, "interface_dipole_eV": 0.2}, "definitions": {"electron_barrier_eV": "The substrate's conduction edge less the Fermi level.", "hole_barrier_eV": "The Fermi level less the substrate's valence edge.", "work_of_separation_J_per_m2": "The energy to part the interface into two relaxed slabs, with the film still strained.", "shortest_distance_across_A": "The shortest distance between an atom of the substrate and one of the film.", "interface_dipole_eV": "How far joining raises the film's levels against the substrate's, from where a common vacuum level puts them.", "standard_errors": "Rough allowances for tied endings, a field in a slab, charge in r²SCAN's bands or a semimetal's gap on the k-mesh. They aren't statistical, and leave out the method's own error."}, "search": ["the learned potential PET-MAD, with D3's dispersion, relaxed 32 placings, and has a work of separation of 1.55 J/m² for this one", "PdSe₂ ends, before relaxing and in one cell of its face, in Se₂, Pd₂ at 0.7 Å, Se₂ at 1.4 Å", "LiZn ends, before relaxing and in one cell of its face, in LiZn, LiZn at 1.5 Å"], "other_endings": [], "bonding": "shortest distance across 2.38 Å (Li–Se, the film's atom first); contacts within 1.17 times their covalent radii and 0.7 Å of both atoms' shortest: Li–Se 17.6 per nm² at 2.38–2.69 Å, Zn–Se 8.8 per nm² at 2.48–2.67 Å, Li–Pd 11.7 per nm² at 2.58–2.92 Å, Zn–Pd 5.9 per nm² at 2.63–2.78 Å", "structure": {"cell_A": [[5.777, 0.0, 0.0], [0.0, 5.901, 0.0], [0.0, 0.0, 48.0]], "symbols": "Se Se Pd Pd Se Se Se Se Pd Pd Se Se Se Se Pd Pd Se Se Se Se Pd Pd Se Se Se Se Pd Pd Se Se Se Se Pd Pd Se Se Li Zn Li Zn Li Zn Li Zn Li Zn Li Zn Li Zn Li Zn Li Zn Li Zn Li Zn Li Zn Li Zn Li Zn Li Zn Li Zn", "substrate_atoms": 36, "positions_from_the_learned_potential_A": [[5.14, 5.23, 6.96], [3.53, 2.28, 6.96], [2.92, 0.04, 7.75], [5.75, 2.99, 7.75], [0.64, 0.72, 8.41], [2.25, 3.67, 8.41], [3.53, 0.69, 10.77], [5.13, 3.64, 10.78], [0.0, 0.0, 11.48], [2.89, 2.95, 11.48], [2.24, 5.2, 12.2], [0.65, 2.25, 12.2], [5.13, 5.2, 14.63], [3.53, 2.25, 14.63], [2.89, 0.0, 15.35], [0.0, 2.95, 15.35], [0.65, 0.7, 16.07], [2.24, 3.65, 16.07], [3.53, 0.7, 18.5], [5.13, 3.65, 18.5], [0.0, 0.0, 19.22], [2.89, 2.95, 19.22], [2.24, 5.2, 19.95], [0.65, 2.25, 19.95], [5.13, 5.2, 22.38], [3.53, 2.25, 22.38], [2.89, 0.0, 23.1], [0.0, 2.95, 23.1], [0.65, 0.69, 23.81], [2.24, 3.63, 23.8], [3.75, 0.63, 26.1], [5.13, 3.64, 25.87], [0.08, 5.77, 26.99], [3.09, 2.77, 26.94], [2.33, 4.98, 27.44], [1.13, 1.97, 28.35], [4.32, 1.88, 41.04], [1.44, 1.88, 40.57], [5.77, 0.4, 39.07], [5.77, 3.35, 39.14], [1.44, 1.88, 37.47], [4.33, 1.88, 37.53], [5.77, 3.35, 35.95], [5.77, 0.4, 35.94], [4.32, 1.87, 34.4], [1.44, 1.87, 34.41], [5.78, 0.47, 32.77], [0.0, 3.29, 32.83], [1.39, 1.9, 30.97], [4.37, 1.93, 31.13], [5.2, 3.64, 28.42], [0.07, 0.12, 29.65], [1.43, 4.83, 41.04], [4.32, 4.83, 40.57], [2.88, 3.35, 39.07], [2.88, 0.4, 39.14], [4.33, 4.83, 37.47], [1.44, 4.83, 37.53], [2.88, 0.4, 35.95], [2.88, 3.35, 35.94], [1.45, 4.84, 34.34], [4.33, 4.84, 34.33], [2.88, 3.29, 32.8], [2.87, 0.46, 32.77], [4.35, 4.82, 31.23], [1.43, 4.79, 31.34], [3.34, 0.77, 28.9], [2.85, 3.52, 29.66]], "relaxed_positions_A": [[5.14, 5.23, 6.96], [3.53, 2.28, 6.96], [2.92, 0.04, 7.75], [5.75, 2.99, 7.75], [0.64, 0.72, 8.41], [2.25, 3.67, 8.41], [3.53, 0.69, 10.77], [5.13, 3.64, 10.78], [0.0, 0.0, 11.48], [2.89, 2.95, 11.48], [2.24, 5.2, 12.2], [0.65, 2.25, 12.2], [5.13, 5.2, 14.63], [3.53, 2.25, 14.63], [2.89, 0.0, 15.35], [0.0, 2.95, 15.35], [0.65, 0.7, 16.07], [2.24, 3.65, 16.07], [3.53, 0.7, 18.5], [5.13, 3.65, 18.5], [0.0, 0.0, 19.22], [2.89, 2.95, 19.22], [2.24, 5.2, 19.95], [0.65, 2.25, 19.95], [5.13, 5.2, 22.38], [3.53, 2.25, 22.38], [2.89, 0.0, 23.1], [0.0, 2.95, 23.1], [0.66, 0.69, 23.81], [2.23, 3.64, 23.81], [3.75, 0.8, 25.96], [4.95, 3.76, 25.9], [-0.07, 5.8, 27.06], [2.94, 2.85, 26.97], [2.12, 4.94, 27.87], [0.96, 1.9, 28.34], [4.19, 1.81, 41.1], [1.31, 1.81, 40.64], [5.64, 0.33, 39.14], [5.64, 3.28, 39.21], [1.31, 1.81, 37.54], [4.2, 1.81, 37.59], [5.64, 3.28, 36.01], [5.64, 0.33, 36.01], [4.19, 1.8, 34.46], [1.31, 1.81, 34.5], [5.65, 0.41, 32.84], [-0.14, 3.21, 32.88], [1.27, 1.81, 31.01], [4.19, 1.84, 31.2], [5.12, 3.64, 28.41], [-0.03, 0.06, 29.69], [1.31, 4.76, 41.1], [4.2, 4.76, 40.64], [2.75, 3.28, 39.14], [2.76, 0.33, 39.21], [4.2, 4.76, 37.54], [1.31, 4.76, 37.59], [2.76, 0.33, 36.01], [2.76, 3.28, 36.01], [1.3, 4.76, 34.42], [4.2, 4.76, 34.41], [2.74, 3.21, 32.87], [2.74, 0.38, 32.85], [4.19, 4.77, 31.29], [1.31, 4.71, 31.4], [3.44, 0.91, 28.6], [2.73, 3.37, 29.7]], "largest_force_eV_per_A": 0.07}, "notes_on_the_results": {"warnings": ["The Fermi level has reached r²SCAN's own valence band, whose carriers hold it back, so the barriers are less sure. The edges are read just behind the relaxed atoms.", "The joined cell has rearranged, moving an atom of Li in LiZn by 1.4 Å, and another search could end elsewhere.", "The crystals have begun to react or mix, and the values include that. These atoms have lost at least half of their shortest bonds to their own crystal, and are bonded to the other: 1 Li of LiZn (from Zn to Se).", "The comparison with measurements had no search of the whole zone, and took every spin–orbit shift from r²SCAN, so it doesn't test how the edges of PdSe₂ are found here."]}, "run_times": ["structure search with the learned potential PET-MAD and D3 (68 atoms): 93 s on 16 vCPUs (AMD EPYC).", "r²SCAN+rVV10 potentials and edges of a bulk crystal in our DFT code (12 atoms): 7 s on 16 vCPUs (AMD EPYC).", "HSE06 band edges of a bulk crystal in our DFT code (12 atoms): 19 s on 16 vCPUs (AMD EPYC).", "r²SCAN+rVV10 relaxation of a slab in our DFT code, 3 runs (32 to 68 atoms): 46 to 648 s each on 16 vCPUs (Intel Xeon).", "r²SCAN+rVV10 single point of a slab in our DFT code, 3 runs (32 to 68 atoms): 33 to 202 s each on 16 vCPUs (Intel Xeon).", "HSE06 band edges of PdSe₂, at listed points and over the zone, in our DFT code (12 atoms): 21 s on 16 vCPUs (AMD EPYC).", "HSE06 band edges of PdSe₂ over the zone, without and with spin–orbit coupling, each started from r²SCAN, in our DFT code (12 atoms): 339 s on 16 vCPUs (Intel Xeon)."]}